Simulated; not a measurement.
{"series": "Adsorption of compounds of Al on bare NiSi(010), in the setting Pnma, whose b is the shortest axis", "what_changes": "the ligands", "about": "These values are gathered from the members' own records, and the series may have further members that aren't given here. A pair of members is compared in the methods that have both. The methods disagree on it if two put it in opposite orders, each by more than any stated margin, and it's otherwise too close to tell if one is within that margin. Signs are counted likewise. A percentage is null where the mean size is within the margin. Agreement between methods doesn't show that they're right.", "quantities": [{"quantity": "adsorption energy, in eV", "methods_and_checks": ["Plane-wave PAW DFT, with one adsorbate in a periodic slab's cell. A learned potential proposed the poses, r²SCAN+rVV10 relaxed the best, and the other functionals took its lowest structure, which they relaxed again on metals and left as it was elsewhere, so another form may be lower in them. Each value is for the lowest structure found in which the adsorbate stays whole, counted from the clean slab and the free adsorbate, and is negative for binding. A member that reacted in every start, or in effect in its lowest structure, is missing. Reactions weren't searched for and no barrier was calculated, so a member with no remark on a lower product may be only metastable too. Members can also differ in their cell, as each one's coverage shows, and unlike surfaces in their slab's thickness and in how fully they're ended."], "members": [{"member": "AlCl3", "note": "0.9 per nm²; Cl bonded to the surface's Ni at 2.38 Å; counted from a metastable form of the clean slab; counted from the monomer, though its vapour can be largely dimers; its class is unchecked against measurements; its own record has a doubt", "r²SCAN+rVV10": -2.25, "rev-vdW-DF2": -1.96, "vdW-DF2": -1.19}, {"member": "AlMeCl2", "note": "0.9 per nm²; Cl bonded to the surface's Ni at 2.38 Å; counted from a metastable form of the clean slab; counted from the monomer, though its vapour can be largely dimers; the search also met a lower product of a reaction, at -2.49 eV in r²SCAN+rVV10; its class is unchecked against measurements; its own record has a doubt", "r²SCAN+rVV10": -2.12, "rev-vdW-DF2": -1.83, "vdW-DF2": -1.06}, {"member": "AlHMe2", "note": "0.9 per nm²; H bonded to the surface's Si at 1.55 Å, with 1 Al–H bond much stretched; counted from a metastable form of the clean slab; counted from the monomer, though its vapour can be largely dimers; the search also met a lower product of a reaction, at -3.20 eV in r²SCAN+rVV10; its class is unchecked against measurements; its own record has a doubt", "r²SCAN+rVV10": -2.2, "rev-vdW-DF2": -1.88}, {"member": "AlMe2Cl", "note": "0.9 per nm²; Al bonded to the surface's Ni at 2.43 Å; counted from a metastable form of the clean slab; counted from the monomer, though its vapour can be largely dimers; the search also met a lower product of a reaction, at -2.53 eV in r²SCAN+rVV10; its class is unchecked against measurements; its own record has a doubt", "r²SCAN+rVV10": -1.9, "rev-vdW-DF2": -1.6, "vdW-DF2": -0.64}, {"member": "AlMe3", "note": "0.9 per nm²; Al bonded to the surface's Ni at 2.40 Å; counted from a metastable form of the clean slab; counted from the monomer, though its vapour can be largely dimers; the search also met a lower product of a reaction, at -2.96 eV in r²SCAN+rVV10; its class is unchecked against measurements; its own record has a doubt", "r²SCAN+rVV10": -1.29, "rev-vdW-DF2": -1.02, "vdW-DF2": -0.33}, {"member": "AlH3(NMe3)", "note": "0.9 per nm²; Al bonded to the surface's Ni at 2.30 Å; counted from a metastable form of the clean slab; the search also met a lower product of a reaction, at -3.56 eV in r²SCAN+rVV10; its class is unchecked against measurements; its own record has a doubt", "r²SCAN+rVV10": -2.44, "rev-vdW-DF2": -2.11, "vdW-DF2": -0.75}, {"member": "AlMe2(OiPr)", "note": "0.4 per nm²; Al bonded to the surface's Ni at 2.40 Å; counted from a metastable form of the clean slab; counted from the monomer, though its vapour can be largely dimers; the search also met a lower product of a reaction, at -3.64 eV in r²SCAN+rVV10; its class is unchecked against measurements", "r²SCAN+rVV10": -2.73, "rev-vdW-DF2": -2.34, "vdW-DF2": -1.44}, {"member": "AlEt3", "note": "0.9 per nm²; Al bonded to the surface's Ni at 2.45 Å; counted from a metastable form of the clean slab; counted from the monomer, though its vapour can be largely dimers; the search also met a lower product of a reaction, at -2.98 eV in r²SCAN+rVV10; its class is unchecked against measurements; its own record has a doubt", "r²SCAN+rVV10": -1.75, "rev-vdW-DF2": -1.49, "vdW-DF2": -0.5}], "agreement": {"margin": 0.05, "all methods": {"on_each_member's_sign": {"agree": 8, "disagree": 0}, "on_each_pair's_order": {"agree": 24, "disagree": 2, "too_close_to_tell": 2}}, "rev-vdW-DF2 against r²SCAN+rVV10": {"on_each_member's_sign": {"agree": 8, "disagree": 0}, "on_each_pair's_order": {"agree": 26, "disagree": 0, "too_close_to_tell": 2}, "mean_difference": 0.306, "mean_absolute_difference_as_percent_of_the_mean_size": 14.7, "mean_absolute_difference_in_changes_between_members_as_percent_of_their_mean_size": 8.9}, "vdW-DF2 against r²SCAN+rVV10": {"on_each_member's_sign": {"agree": 7, "disagree": 0}, "on_each_pair's_order": {"agree": 19, "disagree": 2}, "mean_difference": 1.22, "mean_absolute_difference_as_percent_of_the_mean_size": 59.2, "mean_absolute_difference_in_changes_between_members_as_percent_of_their_mean_size": 47.1}}}]}